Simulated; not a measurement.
{"material": "Pn-3m Ag₂O(100) on Pmn2₁ Ag₃PS₄(100)", "family": "junctions of semiconductors and insulators", "design": {"substrate": "Ag3PS4", "film": "Ag2O", "fit": 1}, "method": "One abrupt interface between two stoichiometric slabs in vacuum, at 0 K, with the film strained to the substrate. Indices are on the axes of each space group's standard setting. Each crystal was relaxed beforehand in r²SCAN+rVV10 in VASP. The learned potential PET-MAD ranked its faces and endings, and with D3 chose the arrangement, and but for magnetic metals and some other magnets set the film's thinning and inner displacements and each slab's far face, which DFT holds as they are. r²SCAN+rVV10 in our DFT code (PAW, 480 eV, dipole correction) relaxed up to 6 Å on each side of the interface, and the same atoms of each slab alone, for up to three pairs of endings. The values are those of the pair with the highest work of separation less the cost of its two cuts, which is the potential's less what the bare slabs gain in DFT. That pair's bare film is then compared, by its shape, with a table, made once beforehand, of the substrates that this library's calculations relaxed for the same cut of its face. Here the most like of them lies clearly above the lowest in a cell that tiles this one, of those with no more paired anions. So the film is also started from that lowest slab, strained to fit, and relaxed and run in the same way as the search's. It ends 0.39 J/m² lower, so the work of separation, the film's bare levels and the dipole are that film's. The field that carries the film's band edges to the interface in the joined cell is still fitted with the search's own film. Band edges are those of the unstrained bulk crystals in HSE06, plus any spin–orbit shift, lined up by the atoms' potentials in each slab's middle, and followed to the interface along any field there. The spin–orbit shifts of Ag₂O are HSE06's own, on that build. They're how far the whole zone's edges move, against the mean potential, when the coupling is turned on. The spin–orbit shifts of Ag₃PS₄ are from r²SCAN in VASP.", "check_against_measurements": {"summary": "The valence offsets were compared with published measurements on 103 pairs, whatever face was measured, and the conduction offsets on 40, many of them derived from measured gaps. They were 0.91 and 0.93 eV off (root mean square). Half of the valence offsets were within 0.38 eV, but 19 missed by over 1 eV, and the worst by 3.9 eV. Sorted afterwards, those with a face that is said to be made neutral by a partly filled plane, or with a warning of a field, did no better than predicting no change, and those with a gap of over 6 eV were about 1.2 eV off. The work and the dipole are unchecked. About a fifth of the library was added after this comparison: most of its magnets, ordered alloys and semimetals, every crystal of over 24 atoms, and those with Pr, Nd or a noble gas.", "properties": {"valence offset": {"bar": "missed, with a mean error in a change of 0.92 eV, against a bar of 0.35 and 1.76 for predicting no change", "least_change_taken_as_resolved": "0.95 eV"}, "conduction offset": {"bar": "missed, with a mean error in a change of 0.70 eV, against a bar of 0.35 and 1.42 for predicting no change", "least_change_taken_as_resolved": "0.95 eV"}}}, "warnings": ["Nothing tests how far the two crystals would react in time, or whether this interface could be grown. Other faces, endings or oxygen contents can give very different values."], "caution": "Some of these results are doubtful; see the notes after them.", "substrate": {"formula": "Ag3PS4", "space_group": "Pmn2_1", "lattice_lengths_A": [7.557, 6.855, 6.489], "face": "(100)", "cells_in_the_ending": 1, "outer_planes_before_relaxing": "AgS, AgPS₂ at 1.7 Å", "on_the_relaxed_bare_face": "each element's outermost atom lies at a depth of 0.0 Å for S, 0.6 Å for Ag and 1.6 Å for P", "hse06_gap_eV": 2.3, "r2scan_rvv10_gap_without_spin_orbit_coupling_eV": 1.55, "spin_orbit_coupling_included": true, "bare_ionisation_energy_eV": 6.06, "bare_electron_affinity_eV": 3.76}, "film": {"formula": "Ag2O", "space_group": "Pn-3m", "lattice_lengths_A": [4.729, 4.729, 4.729], "face": "(100)", "cells_in_the_ending": 1, "outer_planes_before_relaxing": "Ag, O at 1.2 Å, Ag₂ at 2.4 Å (the cut goes through a plane of Ag₂, and leaves it partly filled, with Ag)", "on_the_relaxed_bare_face": "each element's outermost atom lies at a depth of 0.0 Å for Ag and 0.0 Å for O", "note": "The lattice lengths are the unstrained crystal's, and the bare levels the strained film's.", "hse06_gap_eV": 1.01, "r2scan_rvv10_gap_without_spin_orbit_coupling_eV": 0.24, "spin_orbit_coupling_included": true, "bare_ionisation_energy_eV": 6.38, "bare_electron_affinity_eV": 5.37}, "fit": "2 cells of Ag₂O(100) on 1 of Ag₃PS₄(100), with [01-1] along [001], in 44.5 Å² and 108 atoms; the film is strained by +2.5% and −3.0% in the plane and +0.4% along its normal", "values": {"valence_offset_eV": 0.32, "conduction_offset_eV": -0.96, "work_of_separation_J_per_m2": 0.86, "shortest_distance_across_A": 2.14, "interface_dipole_eV": 0.65, "alignment": "straddling (type I), with the lower conduction edge in Ag₂O and the higher valence edge in Ag₂O"}, "standard_errors": {}, "definitions": {"valence_offset_eV": "The film's valence edge less the substrate's.", "conduction_offset_eV": "The film's conduction edge less the substrate's.", "work_of_separation_J_per_m2": "The energy to part the interface into two relaxed slabs, with the film still strained.", "shortest_distance_across_A": "The shortest distance between an atom of the substrate and one of the film.", "interface_dipole_eV": "How far joining raises the film's levels against the substrate's, from where a common vacuum level puts them."}, "search": ["the learned potential PET-MAD, with D3's dispersion, relaxed 32 placings, and has a work of separation of 1.26 J/m² for this one, against its own bare slabs", "Ag₃PS₄ ends, before relaxing and in one cell of its face, in AgS, AgPS₂ at 1.7 Å", "Ag₂O ends, before relaxing and in one cell of its face, in Ag, O at 1.2 Å, Ag₂ at 2.4 Å (the cut goes through a plane of Ag₂, and leaves it partly filled, with Ag)"], "other_endings": [], "bonding": "shortest distance across 2.14 Å (O–Ag, the film's atom first); contacts within 1.17 times their covalent radii and 0.7 Å of both atoms' shortest: O–Ag 4.5 per nm² at 2.14–2.27 Å, Ag–S 6.7 per nm² at 2.41–2.69 Å, Ag–Ag 2.2 per nm² at 2.78 Å", "structure": {"cell_A": [[6.489, 0.0, 0.0], [0.0, 6.855, 0.0], [0.0, 0.0, 60.48]], "symbols": "Ag S Ag P S S S Ag Ag S Ag P S S S Ag Ag S Ag P S S S Ag Ag S Ag P S S S Ag Ag S Ag P S S S Ag Ag S Ag P S S S Ag Ag O Ag Ag O Ag Ag O Ag Ag O Ag Ag O Ag Ag O Ag Ag O Ag Ag O Ag Ag O Ag Ag O Ag Ag O Ag Ag O Ag Ag O Ag Ag O Ag Ag O Ag Ag O Ag Ag O Ag Ag O Ag Ag O Ag Ag O Ag", "substrate_atoms": 48, "positions_from_the_learned_potential_A": [[2.64, 2.48, 8.42], [2.31, 4.72, 7.8], [6.29, 0.55, 10.1], [3.24, 5.5, 9.42], [2.39, 0.54, 9.68], [5.26, 5.43, 9.13], [2.69, 4.56, 11.21], [3.55, 2.12, 11.27], [0.14, 4.88, 11.37], [5.99, 2.41, 11.69], [3.22, 5.85, 13.34], [0.17, 1.34, 13.34], [5.79, 6.33, 13.34], [2.21, 1.32, 13.34], [6.02, 2.36, 15.02], [0.34, 4.81, 15.03], [3.58, 2.04, 15.44], [2.78, 4.49, 15.45], [6.47, 1.0, 17.12], [3.41, 5.52, 17.12], [2.55, 0.52, 17.12], [5.45, 5.53, 17.12], [2.78, 4.49, 18.8], [3.58, 2.04, 18.81], [0.34, 4.81, 19.21], [6.02, 2.36, 19.23], [3.22, 5.85, 20.9], [0.17, 1.34, 20.9], [5.79, 6.33, 20.9], [2.21, 1.32, 20.9], [6.02, 2.36, 22.58], [0.34, 4.81, 22.59], [3.58, 2.04, 22.99], [2.78, 4.49, 23.0], [0.08, 0.8, 24.47], [3.42, 5.5, 24.71], [2.6, 0.53, 24.7], [5.46, 5.43, 24.67], [2.82, 4.57, 26.48], [3.4, 2.1, 26.5], [0.35, 4.64, 26.67], [5.94, 2.24, 26.51], [3.14, 5.79, 28.91], [0.01, 1.32, 28.24], [5.69, 6.25, 28.27], [2.03, 1.25, 28.5], [5.72, 2.38, 29.83], [0.52, 4.76, 29.62], [2.66, 0.08, 52.68], [0.53, 0.07, 52.38], [0.77, 1.68, 51.14], [0.77, 5.32, 51.14], [0.92, 3.5, 50.12], [2.55, 0.07, 48.84], [5.77, 0.07, 48.84], [0.92, 0.08, 47.58], [0.92, 1.79, 46.45], [0.91, 5.23, 46.45], [0.92, 3.51, 45.33], [2.54, 0.08, 44.08], [5.78, 0.08, 44.08], [0.92, 0.08, 42.83], [0.92, 1.79, 41.7], [0.91, 5.23, 41.71], [0.92, 3.51, 40.59], [2.54, 0.08, 39.34], [5.78, 0.08, 39.33], [0.92, 0.08, 38.09], [0.92, 1.79, 36.96], [0.91, 5.23, 36.96], [0.92, 3.51, 35.84], [2.43, 0.17, 34.69], [5.76, 0.15, 34.57], [0.87, 0.31, 33.31], [1.09, 2.16, 32.27], [1.36, 5.3, 32.44], [1.73, 3.77, 31.09], [5.98, 0.04, 31.16], [5.9, 3.5, 52.68], [3.77, 3.5, 52.38], [4.01, 5.11, 51.14], [4.01, 1.9, 51.14], [4.16, 0.07, 50.12], [5.79, 3.5, 48.84], [2.53, 3.5, 48.84], [4.16, 3.51, 47.58], [4.16, 5.22, 46.45], [4.16, 1.8, 46.45], [4.16, 0.08, 45.33], [5.78, 3.51, 44.08], [2.53, 3.51, 44.08], [4.16, 3.51, 42.83], [4.16, 5.22, 41.7], [4.16, 1.8, 41.71], [4.16, 0.08, 40.59], [5.78, 3.51, 39.34], [2.53, 3.51, 39.33], [4.16, 3.51, 38.09], [4.16, 5.22, 36.96], [4.16, 1.8, 36.96], [4.16, 0.08, 35.84], [5.81, 3.29, 34.57], [2.6, 3.36, 34.62], [4.21, 3.06, 33.32], [4.17, 4.83, 32.2], [3.78, 1.25, 32.3], [3.71, 6.44, 31.02], [3.39, 3.0, 29.95]], "relaxed_positions_A": [[2.64, 2.48, 8.42], [2.31, 4.72, 7.8], [6.29, 0.55, 10.1], [3.24, 5.5, 9.42], [2.39, 0.54, 9.68], [5.26, 5.43, 9.13], [2.69, 4.56, 11.21], [3.55, 2.12, 11.27], [0.14, 4.88, 11.37], [5.99, 2.41, 11.69], [3.22, 5.85, 13.34], [0.17, 1.34, 13.34], [5.79, 6.33, 13.34], [2.21, 1.32, 13.34], [6.02, 2.36, 15.02], [0.34, 4.81, 15.03], [3.58, 2.04, 15.44], [2.78, 4.49, 15.45], [6.47, 1.0, 17.12], [3.41, 5.52, 17.12], [2.55, 0.52, 17.12], [5.45, 5.53, 17.12], [2.78, 4.49, 18.8], [3.58, 2.04, 18.81], [0.34, 4.81, 19.21], [6.02, 2.36, 19.23], [3.22, 5.85, 20.9], [0.17, 1.34, 20.9], [5.79, 6.33, 20.9], [2.21, 1.32, 20.9], [6.02, 2.36, 22.58], [0.34, 4.81, 22.59], [3.58, 2.04, 22.99], [2.78, 4.49, 23.0], [0.1, 0.81, 24.49], [3.41, 5.49, 24.71], [2.61, 0.53, 24.7], [5.45, 5.45, 24.67], [2.81, 4.56, 26.47], [3.42, 2.09, 26.53], [0.34, 4.64, 26.68], [5.95, 2.24, 26.52], [3.13, 5.76, 28.95], [0.02, 1.31, 28.25], [5.69, 6.24, 28.29], [2.04, 1.22, 28.51], [5.72, 2.38, 29.84], [0.5, 4.76, 29.67], [2.66, 0.09, 52.67], [0.52, 0.08, 52.37], [0.76, 1.69, 51.13], [0.76, 5.33, 51.13], [0.91, 3.51, 50.11], [2.54, 0.08, 48.83], [5.77, 0.08, 48.83], [0.91, 0.09, 47.57], [0.91, 1.8, 46.44], [0.91, 5.23, 46.44], [0.91, 3.52, 45.33], [2.53, 0.09, 44.08], [5.77, 0.09, 44.07], [0.91, 0.09, 42.83], [0.91, 1.8, 41.7], [0.91, 5.23, 41.7], [0.91, 3.52, 40.58], [2.53, 0.09, 39.33], [5.77, 0.09, 39.32], [0.91, 0.09, 38.08], [0.91, 1.8, 36.95], [0.91, 5.23, 36.95], [0.91, 3.52, 35.83], [2.42, 0.18, 34.7], [5.75, 0.16, 34.57], [0.86, 0.33, 33.32], [1.09, 2.18, 32.28], [1.37, 5.34, 32.43], [1.75, 3.78, 31.1], [5.99, 0.04, 31.15], [5.9, 3.51, 52.67], [3.77, 3.51, 52.37], [4.01, 5.11, 51.13], [4.01, 1.9, 51.13], [4.16, 0.08, 50.11], [5.79, 3.51, 48.83], [2.52, 3.51, 48.83], [4.16, 3.52, 47.57], [4.16, 5.23, 46.44], [4.15, 1.81, 46.44], [4.16, 0.09, 45.33], [5.78, 3.52, 44.08], [2.53, 3.51, 44.07], [4.16, 3.52, 42.83], [4.16, 5.23, 41.7], [4.15, 1.81, 41.7], [4.16, 0.09, 40.58], [5.78, 3.52, 39.33], [2.53, 3.51, 39.32], [4.16, 3.52, 38.08], [4.16, 5.23, 36.95], [4.15, 1.81, 36.95], [4.16, 0.09, 35.83], [5.81, 3.31, 34.56], [2.6, 3.37, 34.61], [4.21, 3.07, 33.32], [4.16, 4.83, 32.2], [3.79, 1.23, 32.34], [3.73, 6.46, 31.03], [3.39, 2.96, 29.95]], "largest_force_eV_per_A": 0.027}, "notes_on_the_results": {"warnings": ["Ag₂O's bare levels, and so the dipole, are those of its partly filled plane, and may be far from a real surface's. So may the line-up, where the crystals hardly bond.", "The joined cell has rearranged, moving an atom of Ag in Ag₂O by 1.3 Å, and another search could end elsewhere.", "Alone, the slab of Ag₂O has rearranged, moving an atom of Ag by 2.0 Å. Its bare levels are that slab's, and the work is measured against it.", "The joined cell is the search's own, and wasn't started again from the lower bare film, so it may not be the lowest. A lower one would have a higher work, and could have another line-up and dipole.", "The comparison with measurements had each search's own bare slabs and joined cell, so it doesn't test a work that is found this way.", "The comparison with measurements had no search of the whole zone, and took every spin–orbit shift from r²SCAN, so it doesn't test how the edges of Ag₂O are found here."]}, "run_times": ["structure search with the learned potential PET-MAD and D3 (108 atoms): 153 s on 16 vCPUs (AMD EPYC).", "r²SCAN+rVV10 potentials and edges of a bulk crystal in our DFT code, 2 runs (6 to 16 atoms): 4 to 18 s each on 16 vCPUs (AMD EPYC, Intel Xeon).", "HSE06 band edges of a bulk crystal in our DFT code, 2 runs (6 to 16 atoms): 6 to 8 s each on 16 vCPUs (AMD EPYC).", "r²SCAN+rVV10 relaxation of a slab in our DFT code, 3 runs (48 to 108 atoms): 40 to 263 s each on 16 vCPUs (AMD EPYC, Intel Xeon).", "r²SCAN+rVV10 single point of a slab in our DFT code, 3 runs (48 to 108 atoms): 39 to 249 s each on 16 vCPUs (AMD EPYC, Intel Xeon).", "r²SCAN+rVV10 relaxation of the film that starts from the table's slab in our DFT code (60 atoms): 114 s on 16 vCPUs (Intel Xeon).", "r²SCAN+rVV10 single point of the film that starts from the table's slab in our DFT code (60 atoms): 96 s on 16 vCPUs (Intel Xeon).", "HSE06 band edges of Ag₃PS₄, at listed points and over the zone, in our DFT code (16 atoms): 15 s on 16 vCPUs (Intel Xeon).", "HSE06 band edges of Ag₂O, at listed points and over the zone, in our DFT code (6 atoms): 10 s on 16 vCPUs (AMD EPYC).", "HSE06 band edges of Ag₂O over the zone, without and with spin–orbit coupling, each started from r²SCAN, in our DFT code (6 atoms): 138 s on 16 vCPUs (Intel Xeon)."]}